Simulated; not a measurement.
{"reaction": "SiH2ClCH2CH3 + Zn(C2H5)2 → SiH2(CH2CH3)2 + Zn(C2H5)Cl", "what": "Exchange of ligands in the gas: Cl on Si changes places with C2H5 on the Zn of Zn(C2H5)2.", "about": "One reaction of two uncharged molecules in the gas. The first is a precursor for atomic layer or chemical vapour deposition, a fragment of one or the product of its earlier exchanges, and the other a co-reactant, etchant, by-product or radical that it may meet. Such reactions run where doses overlap, and are only analogues of those on a surface. The reaction was listed by rule, so the same pair may react faster in another way, and its molecules may never have been made. Each is taken as a monomer, though some, such as BH3 and many of Al's, dimerise. Formulas show which atoms are joined, and no multiple bonds.", "method": {"program": "PySCF 2.15.1, in Gaussian basis sets with density fitting. Elements beyond Kr have scalar-relativistic core potentials, and lighter ones no relativity.", "search": "The learned potential OrbMol-v2 searched each molecule's shapes, conformers and spins. It sought the path from random guesses with the bonds half made, and by drawing the free molecules together, and followed each saddle down on both sides. Isomers of one complex are taken to interconvert freely.", "structures": "The lowest few forms of each molecule and the lowest path's saddles were relaxed in ωB97X-D3(BJ), in def2-TZVP with def2-SVP on C and H. So were that path's intermediates, and the reactants' complex and the deepest one where the potential binds them by over 34 kJ/mol, in one whole spin. That functional also gave the harmonic vibrations (by finite differences), the dipoles, the Mayer bond orders and the Hirshfeld charges, whose free atoms are spherical, spin-restricted Hartree–Fock ones.", "energies": "Single points on those structures in def2-TZVPD, with no counterpoise correction. ωB97M-V is the main method, and each molecule has the spin that is lowest in it. Open shells are unrestricted, and so is a singlet saddle, pair's complex or molecule with a partly filled d shell, where ωB97X-D3(BJ) finds that lower. Those states were tested for stability only in that functional, from which the others start. The d⁰ molecules of Cr, Ru and Os were tested too, unless a doubt says otherwise, but are taken as open shells only where all four functionals prefer that by 8 kJ/mol or more, since exact exchange favours it. Other singlet molecules are restricted and untested. r²SCAN has no exact exchange, and usually puts barriers too low. Spin–orbit coupling is left out, but for the levels of free O, OH and halogen atoms, which are from separate first-order PBE0 runs in our DFT code.", "CCSD(T)": "On restricted Hartree–Fock orbitals with a frozen core, in def2-TZVPP, plus MP2's change on going to def2-QZVPP. It isn't extrapolated to a complete basis. Transition metals' outer s and p shells, and the d shells of Ga to Br and In to I, are correlated in these valence bases with no counterpoise correction, which overbinds their saddles and complexes (by up to 26 kJ/mol, or 39%, in a few tests in MP2).", "thermal_terms": "Ideal gases at 1 bar, of rigid rotors with unscaled harmonic vibrations, each in one conformer. The entropy of modes under about 100 cm⁻¹ is damped by Grimme's formula. All the methods share these terms.", "rates": "Transition-state theory from the free reactants over each saddle, with Eckart's tunnelling. That is in series with their meeting, as hard spheres 5 Å across, and with the products' parting, by detailed balance with such a meeting (or for a single product, with its falling apart at kT/h). They're forward rates, in the limit of high pressure, with any complex in a steady state. An error of 10 kJ/mol changes one eightfold at 300 °C. The shared entropies' error can be tenfold too, and isn't in the spread."}, "known_errors": ["Against measurements on small molecules, ωB97M-V missed three of our five marks. Its reaction enthalpies are off by 7 kJ/mol on average (8%) in 27 cases with no transition metal, which passed, and by 20 (24%) in 14 with one, which missed. Its 16 rates of abstraction are off threefold on average, which passed. Its 12 other rates are off twentyfold, and their changes between like cases by 106%, which missed. The worst are its only two of transition metals: Ti(NMe2)4 with NH3 is ten million times too slow, for no known reason, and Fe(CO)4 with H2, which changes spin, 20,000 times too fast. Its 20 activation energies are off by 7 kJ/mol (42%), which missed. In that order CCSD(T), which lacks that Ti case, is off by 6%, 16%, elevenfold, eightfold and 21%. Four more cases have no calculated rate. Nearly all the rates are of silanes and germanes, and none is of Mo, W, Ru, Rh or Ir, nor of an exchange between centres, a silylation, an addition to an oxo or a transfer of O.", "In 47 random cases with a rate, most of them small, a separate search from other random starts gave one over ten times higher in 1 (2%), by 300,000 times, and over ten times lower in 2.", "DFT refines only the potential's lowest saddle for a stage, unless that fails. "], "molecules": {"SiH2ClCH2CH3": {"spin": "singlet", "reacting_bonds": ["Si–Cl 2.06 Å, order 1.11"], "charges_e": ["Si +0.34"], "dipole_D": 1.96, "symmetry_number": 1}, "Zn(C2H5)2": {"spin": "singlet", "reacting_bonds": ["Zn–C 1.96 Å, order 0.97"], "charges_e": ["Zn +0.48"], "dipole_D": 0.13, "symmetry_number": 2}, "SiH2(CH2CH3)2": {"spin": "singlet", "reacting_bonds": ["Si–C 1.88 Å, order 1.06"], "charges_e": ["Si +0.32"], "dipole_D": 0.83, "symmetry_number": 2}, "Zn(C2H5)Cl": {"spin": "singlet", "reacting_bonds": ["Zn–Cl 2.11 Å, order 1.02"], "charges_e": ["Zn +0.50"], "dipole_D": 2.61, "symmetry_number": 1}}, "reaction_enthalpy_at_298_K_kJ_mol": {"ωB97M-V": -68.1, "PW6B95-D3(BJ)": -68.8, "PBE0-D3(BJ)": -68.8, "r²SCAN-D4": -67.2, "CCSD(T)": -64.8, "range": "4.0 kJ/mol, 6% of their mean size", "signs": "agree"}, "of_which_zero_point_kJ_mol": 2.8, "reaction_entropy_at_298_K_J_mol_K": -17.5, "ωB97M-V_reaction_free_energy_at_1_bar_kJ_mol": {"100 °C": -61.7, "200 °C": -60.2, "300 °C": -58.7, "400 °C": -57.2}, "paths": [{"whole_spin": "singlet", "tries": 208, "path": "The lowest found. A lower one may exist.", "stages": [{"saddle_between": "the reactants' complex and the products' complex, by descents on the potential, whose saddle is like this one", "imaginary_mode_cm-1": "253i", "enthalpy_over_the_free_reactants_at_298_K_kJ_mol": {"ωB97M-V": 91.1, "PW6B95-D3(BJ)": 82.4, "PBE0-D3(BJ)": 81.8, "r²SCAN-D4": 80.0, "range": "11.1 kJ/mol, 13% of their mean size", "signs": "agree"}, "of_which_zero_point_kJ_mol": 3.1, "entropy_at_298_K_J_mol_K": -192.6, "parting": ["Si–Cl 2.27 Å, order 0.74", "Zn–C 2.08 Å, order 0.57"], "forming": ["Si–C 2.34 Å, order 0.49", "Zn–Cl 2.50 Å, order 0.36"], "other_bonds_between_the_two": ["Si–Zn 2.56 Å, order 0.23"], "charge_on_the_first_reactants_atoms_e": -0.11, "structure_Å": "C 0.00 0.00 0.00; H -0.33 0.73 0.76; H 0.34 0.57 -0.88; H 0.88 -0.52 0.41; C -1.12 -0.98 -0.35; H -0.80 -1.69 -1.13; H -1.99 -0.45 -0.77; Si -1.67 -1.94 1.17; H -0.56 -2.90 1.52; H -1.65 -0.83 2.17; Cl -2.95 -3.31 -0.10; Zn -2.18 -4.28 2.07; C -3.18 -2.62 2.83; H -3.75 -1.82 2.33; H -3.98 -3.40 2.91; C -2.72 -2.21 4.23; H -2.34 -3.07 4.80; H -1.89 -1.48 4.17; H -3.52 -1.74 4.82; C -1.48 -6.10 2.24; H -2.34 -6.80 2.23; H -1.01 -6.22 3.23; C -0.49 -6.45 1.13; H -0.13 -7.49 1.21; H -0.95 -6.35 0.13; H 0.39 -5.80 1.14"}]}], "rates": {"°C": [100, 200, 300, 400], "log10_rate_constant_cm3_per_molecule_and_s": {"ωB97M-V": [-29.3, -26.5, -24.6, -23.3], "PW6B95-D3(BJ)": [-28.1, -25.5, -23.8, -22.6], "PBE0-D3(BJ)": [-28.0, -25.5, -23.8, -22.6], "r²SCAN-D4": [-27.7, -25.3, -23.6, -22.4], "range": [1.6, 1.2, 1.0, 0.9]}, "ωB97M-V_log10_chance_per_collision": [-19.8, -17.0, -15.2, -13.9], "ωB97M-V_limited_at_300_°C_by": "a saddle", "ωB97M-V_tunnelling_factor_at_the_highest_saddle": [1.0, 1.0, 1.0, 1.0]}, "run_times": ["search over shapes, conformers and spins, with the learned potential OrbMol-v2, 4 runs (9 to 17 atoms): 19 to 43 s each on 4 vCPUs (AMD EPYC).", "ωB97X-D3(BJ) relaxations and vibrations, and single points in four functionals, in PySCF, 2 runs (9 to 11 atoms): 205 to 284 s each on 4 vCPUs (AMD EPYC).", "ωB97X-D3(BJ) relaxations and vibrations, and single points in four functionals, in PySCF, 2 runs (15 to 17 atoms): 281 to 303 s each on 8 vCPUs (AMD EPYC).", "search for a reaction's path, with the learned potential OrbMol-v2, 2 runs (26 atoms): 643 to 1,514 s each on 16 vCPUs (AMD EPYC, Intel Xeon).", "ωB97X-D3(BJ) saddle search and vibrations, and single points in four functionals, in PySCF (26 atoms): 2,485 s on 8 vCPUs (AMD EPYC).", "CCSD(T) in a triple-zeta basis, and MP2 in that and a quadruple-zeta one, in PySCF, 2 runs (9 to 11 atoms): 276 to 350 s each on 8 vCPUs (AMD EPYC).", "CCSD(T) in a triple-zeta basis, and MP2 in that and a quadruple-zeta one, in PySCF, 2 runs (15 to 17 atoms): 693 to 1,568 s each on 16 vCPUs (AMD EPYC)."]}